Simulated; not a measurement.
{"formula": "SrNi4P6", "space_group": "C2/c", "property": "effective masses", "method": {"name": "r²SCAN without spin–orbit coupling or phonons, as the bare bands' conductivity masses, averaged over each edge's carriers at 300 K", "program": "The DFT code and BoltzTraP2 26.3.1", "known_error": "We have no test on the edges of a gap that may lie between d levels, whose masses depend strongly on the functional."}, "notes": ["A carrier's mass is the harmonic mean over directions.", "The distance to the next band is the least at one k-point, among the states within 0.1 eV of the edge.", "Coordinates of k are in the reciprocal axes of the conventional cell."], "caution": "Some of these results are doubtful; see the notes after them.", "values": {"electron_mass_mₑ": 0.33, "electron_masses_by_direction_mₑ": {"at 13° from [101]": 0.16, "along b": 0.73, "at 23° from a": 0.75}, "electron_density_of_states_mass_mₑ": 0.67, "effective_density_of_conduction_states_at_300_K_per_cm3": 1.4e+19, "conduction_bottom_at": "near k = (0.49, 0, −0.1)", "distance_to_the_next_conduction_band_eV": 0.35, "hole_mass_mₑ": 0.62, "hole_masses_by_direction_mₑ": {"along b": 0.48, "at 24° from a": 0.63, "at 12° from [101]": 0.89}, "hole_density_of_states_mass_mₑ": 1.9, "effective_density_of_valence_states_at_300_K_per_cm3": 6.5e+19, "valence_top_at": "zone-boundary point k = (1, 0, 0)", "distance_to_the_next_valence_band_eV": 0.07}, "structure": {"cell": {"a": 7.948, "b": 7.583, "c": 10.786, "beta": 90.76}, "sites": [["Sr", "4e", 0, 0.147, 0.25], ["Ni", "4a", 0, 0, 0], ["Ni", "4b", 0, 0.5, 0], ["Ni", "8f", 0.1979, 0.1891, 0.7509], ["P", "8f", 0.117, 0.4672, 0.6923], ["P", "8f", 0.1292, 0.2431, 0.9491], ["P", "8f", 0.2482, 0.125, 0.5544]], "relaxed_in": "r²SCAN", "starting_structure": "a guess, made by putting other elements into another crystal's structure, and relaxing or resizing it with learned potentials"}, "ground_state": {"method": "r²SCAN", "program": "dft", "energy_above_hull_meV_per_atom": 82, "magnetic_order": "none"}, "notes_on_the_results": {"notes": ["HSE06 puts the valence top near k = (0.31, 0.34, −0.16), so the holes' masses may differ from these.", "The gap of these bands, 0.31 eV, is well under HSE06's with spin–orbit coupling, 0.60, but HSE06 can overstate the gaps of such compounds, so either may be the nearer.", "The remaining notes are on the crystal's structure and ground state.", "In r²SCAN, a gap as narrow as this crystal's is often half the real one, or less."]}, "run_times": {"this_property": ["r²SCAN single point with band energies, 6 runs (22 atoms, 64 k-points): from 9 s (bands at 73 k-points) to 62 s (bands at 289 k-points) on 16 vCPUs, summing to 3.8 min.", "r²SCAN single point with band energies (22 atoms, 64 k-points, bands at 1 k-point): 19 s on 4 vCPUs (AMD EPYC).", "BoltzTraP2, band interpolation and Boltzmann transport (22 atoms, 7 bands, 641 irreducible k-points): 31 s on 4 vCPUs (AMD EPYC).", "Together these used 64 vCPU-minutes."]}}